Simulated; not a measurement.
{"formula": "NaBaAsS3", "space_group": "P2_1/c", "property": "band gap", "method": {"name": "HSE06, without phonons or spin–orbit coupling, but for the values that name the coupling", "program": "dft", "known_error": "In our tests on 150 semiconductors to which it gave 1 to 4 eV, HSE06 missed the measured gap by 0.3 eV on average, and was up to about 1 eV too narrow in ionic ones."}, "notes": ["Coordinates of k are in the reciprocal axes of the conventional cell."], "structure": {"cell": {"a": 5.971, "b": 14.026, "c": 7.708, "beta": 105.86}, "sites": [["Na", "4e", 0.2327, 0.2078, 0.0617], ["Ba", "4e", 0.3368, 0.5813, 0.7351], ["As", "4e", 0.1275, 0.5977, 0.1782], ["S", "4e", 0.1917, 0.0355, 0.8528], ["S", "4e", 0.247, 0.7121, 0.3879], ["S", "4e", 0.264, 0.1208, 0.3868]], "relaxed_in": "r²SCAN+rVV10", "starting_structure": "a guess, made by putting other elements into another crystal's structure, and relaxing or resizing it with learned potentials"}, "values": {"band_gap_eV": 2.68, "gap_type": "direct", "valence_top_at": "zone-boundary point k = (0.5, 0, 0)", "conduction_bottom_at": "zone-boundary point k = (0.5, 0, 0)", "least_direct_gap_eV": 2.68, "band_gap_with_spin_orbit_eV": 2.68}, "ground_state": {"method": "r²SCAN+rVV10", "program": "dft", "energy_above_hull_meV_per_atom": 0, "band_gap_eV": 2.11, "magnetic_order": "none"}, "notes_on_the_results": {"notes": ["Spin–orbit coupling doesn't change the gap in r²SCAN on this structure, and so is taken not to change HSE06's."]}, "run_times": {"this_property": ["HSE06 single point with band energies (24 atoms, 18 k-points, bands at 7 k-points): 63 s on 32 vCPUs (Intel Xeon).", "r²SCAN single point (24 atoms, 18 k-points): 21 s on 4 vCPUs (Intel Xeon).", "r²SCAN single point (24 atoms, 72 k-points): 17 s on 16 vCPUs (Intel Xeon).", "r²SCAN single point with band energies, 3 runs (24 atoms, 18 k-points): from 18 s (bands at 40 k-points) to 21 s (bands at 31 k-points) on 16 vCPUs (Intel Xeon), summing to 60 s.", "r²SCAN+SOC single point with band energies (24 atoms, 18 k-points, with a search for the band edges over many further k-points): 1.7 min on 16 vCPUs (Intel Xeon).", "Together these used 82 vCPU-minutes.", "Of these, the runs added for a study of the band edges with spin–orbit coupling (methods run: r²SCAN, r²SCAN+SOC) used 49 vCPU-minutes.", "A calculation may also rest on runs that weren't added for it."]}}